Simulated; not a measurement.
{"property": "segregation of a dopant, solute or vacancy to a planar fault", "host": "SiC", "host_structure": "4H", "fault": "double Shockley stacking fault (6,2) on (0 0 0 1)", "guest": "Te on a site of Si, neutral", "series": ["Guests on sites of Si at the double Shockley stacking fault (6,2) on (0 0 0 1) in 4H-SiC"], "definition": "A segregation energy is that of the cell with the guest at a site, less that with it at the reference, 13.5 Å from the fault's middle. A negative one means that the fault binds the guest. The fault's numbers are Zhdanov's, counted towards the Si face. The record is for this charge alone, which needn't be the stable one. The perfect crystal has two unlike sites, and the reference is the lower, which is hexagonal. Far from the fault the cubic one lies 0.001 eV higher in r²SCAN, and that much of such a site's energy isn't the fault's doing.", "method": "r²SCAN in VASP 6.6.1, with plane waves and PAW, in a fixed periodic cell of 288 sites, in which the faults lie 30 Å apart and the guest 10.7 Å from its images. The learned potential PET-MAD, which knows no charge, relaxed 24 starts, with the guest or its neighbours pushed off each site. r²SCAN relaxed every atom, from each ideal site, and from six pushes of the guest or a neighbour, shaken and without symmetry. It took the PAW files C, Si and Te_GW, and our own optimiser moved the atoms. Any Bader charges are critic2's, on VASP's grid, and any moments are within the PAW spheres. The plane waves had a cutoff of 500 eV, with Gaussian smearing of 0.01 eV, and energies are taken to zero width. The k-mesh was 2×2×1, shifted off Γ. Each final structure was run with and without spin, unless it had closed shells and a gap of over 0.4 eV, and the lower state kept. HSE06 and PBEsol repeated the main sites as single points on r²SCAN's structures, at 500 and 500 eV. The structures were scaled by 1.001 for PBEsol, which brings the pure host to that functional's own volume. HSE06 began from r²SCAN's spin, at the one k-point (¼, ¼, ¼) and with a coarser grid for the orbitals, and its energies add r²SCAN's change from those to its own mesh and grid. There is no spin–orbit coupling, and no vibration or temperature. Neighbours are listed out to 2.30 Å, or to 1.22 times the nearest one's distance if that is more. The clean fault's and the perfect crystal's values are from smaller cells, with their own meshes and cutoffs.", "known_errors": "No segregation energy has been checked against a measurement. Wider or longer cells moved ten guests' energies by 0.003 eV (3%) on average, and at most by 0.019. A search with about three times the starts, and harder shakes, changed one of 32 cases drawn at random by over 0.01 eV: an interstitial H, by 0.08. None of those guests had a lone pair. Any checks and tests that are quoted were made in another program, our DFT code, on like cells. On 33 cases in semiconductors, the two programs' segregation energies differed on average by 0.005 eV (2%) in r²SCAN and 0.004 (2%) in HSE06, and at most by 0.04 of 1.5 eV.", "doubts": ["Some of these results are doubtful; see the notes after them."], "sites": [{"height_ang": -0.95, "r2SCAN": {"without_the_guest": {"stacking": "cubic", "neighbours_ang": "3 C at 1.883, 1 C at 1.888"}, "neighbours_ang": "4 C at 2.052", "move_off_the_site_ang": 0.01, "bader_charge_e": 1.5, "gap_on_a_mesh_that_misses_the_band_edges_eV": 0.0}}, {"height_ang": 1.57, "r2SCAN": {"without_the_guest": {"stacking": "cubic", "neighbours_ang": "3 C at 1.883, 1 C at 1.888"}, "neighbours_ang": "4 C at 2.052", "move_off_the_site_ang": 0.0, "bader_charge_e": 1.5, "gap_on_a_mesh_that_misses_the_band_edges_eV": 0.0}}, {"height_ang": -3.46, "r2SCAN": {"without_the_guest": {"stacking": "cubic", "neighbours_ang": "3 C at 1.883, 1 C at 1.888"}, "neighbours_ang": "1 C at 2.045, 3 C at 2.055", "move_off_the_site_ang": 0.02, "bader_charge_e": 1.5, "gap_on_a_mesh_that_misses_the_band_edges_eV": 0.0}}, {"height_ang": 4.08, "segregation_energy_eV": {"r2SCAN": -0.303}, "r2SCAN": {"without_the_guest": {"stacking": "cubic", "neighbours_ang": "4 C at 1.884"}, "neighbours_ang": "3 C at 2.069, 1 C at 2.244", "move_off_the_site_ang": 0.33, "bader_charge_e": 1.2, "gap_on_a_mesh_that_misses_the_band_edges_eV": 0.46}}, {"height_ang": -13.53, "role": "the reference", "stands_at_eV": 0.0, "r2SCAN": {"without_the_guest": {"stacking": "hexagonal", "neighbours_ang": "3 C at 1.885, 1 C at 1.892"}, "neighbours_ang": "3 C at 2.095, 1 C at 2.264", "move_off_the_site_ang": 0.36, "bader_charge_e": 1.1, "gap_on_a_mesh_that_misses_the_band_edges_eV": 0.34}}, {"height_ang": 14.15, "segregation_energy_eV": {"r2SCAN": 0.001}, "r2SCAN": {"without_the_guest": {"stacking": "cubic", "neighbours_ang": "4 C at 1.883"}, "neighbours_ang": "1 C at 2.107, 2 C at 2.116, 1 C at 2.213", "move_off_the_site_ang": 0.35, "bader_charge_e": 1.2, "gap_on_a_mesh_that_misses_the_band_edges_eV": 0.41}}], "relaxation_volume_at_the_reference_from_the_cell's_pressure_r2SCAN_ang3": 11.1, "clean_fault_r2SCAN": {"energy_mJ_per_m2": -1.0, "expansion_along_the_normal_ang": -0.014, "volume_for_each_site_ang3": 10.31}, "perfect_crystal_r2SCAN": {"space_group": "P6_3mc (186)", "unstrained_cell_to_which_the_indices_refer": {"a_ang": 3.076, "b_ang": 3.076, "c_ang": 10.071, "alpha": 90.0, "beta": 90.0, "gamma": 120.0}, "bulk_modulus_at_fixed_shape_and_sites_GPa": 228, "unstrained_gap_on_its_own_denser_mesh_eV": 2.61}, "structures_r2SCAN": {"about": "The atoms are those nearest the guest, in Å from it, with z along the fault's normal.", "cell_ang": [[9.228, -5.328, 0.0], [0.0, 10.655, 0.0], [-1.538, 0.888, 30.199]], "at_a_height_of_-0.95_ang": ["Te 0.000 0.000 0.000", "C -0.013 -0.008 2.051", "C 1.676 -0.959 -0.696", "C 0.008 1.931 -0.696", "C -1.676 -0.968 -0.684", "Si 1.577 0.910 2.556", "Si -1.583 2.712 0.005", "Si 1.557 -2.727 0.004", "Si 1.586 2.713 0.004", "Si 3.143 0.016 0.004", "Si -1.561 -2.732 0.009", "Si -3.146 0.014 0.009", "Si -0.010 -1.838 2.559", "Si -1.596 0.910 2.559", "Si -1.558 -0.900 -2.588", "Si 1.564 -0.898 -2.593", "Si 0.005 1.803 -2.593"], "at_the_reference": ["Te 0.000 0.000 0.000", "C -1.797 -1.038 -0.279", "C -0.001 2.076 -0.279", "C 1.797 -1.039 -0.280", "C 0.000 0.000 2.264", "Si -0.001 1.790 -2.176", "Si 1.550 -0.896 -2.177", "Si -1.551 -0.896 -2.176", "Si 1.573 2.740 0.383", "Si 3.160 -0.008 0.383", "Si -1.587 -2.734 0.383", "Si 1.586 -2.734 0.383", "Si -3.161 -0.007 0.383", "Si -1.575 2.741 0.383", "C 1.549 0.895 -2.778", "C -0.001 -1.790 -2.778", "C -1.551 0.895 -2.778", "Si -0.001 1.788 2.871", "Si -1.549 -0.894 2.871", "Si 1.548 -0.895 2.871"]}, "notes_on_the_results": {"doubts": ["At some sites the cell has almost no gap, so a level is partly filled, and the guest needn't have the cell's charge.", "The lowest form found isn't the same at every site, so a lower one may have been missed at some."]}, "run_times": ["r²SCAN relaxation of the perfect crystal, in VASP (8 atoms): 614 s on 16 vCPUs (AMD EPYC).", "r²SCAN relaxation of a fault, with single points of it and of the perfect crystal, in VASP (24 atoms): 540 s on 32 vCPUs (AMD EPYC).", "a search of a guest's sites and forms on the learned potential PET-MAD (288 atoms): 140 s on 16 vCPUs (AMD EPYC).", "r²SCAN runs of the wide cell without a guest, in VASP, 2 runs (288 atoms): 880 to 5,371 s each on 32 vCPUs (AMD EPYC, Intel Xeon).", "r²SCAN relaxation and single point of a guest at one site, in VASP, 42 runs (288 atoms): 4,169 to 26,538 s each on 32 vCPUs (AMD EPYC, Intel Xeon).", "HSE06 single points on r²SCAN's structures, in VASP, 3 runs (288 atoms): 2,935 to 3,574 s each on 32 vCPUs (AMD EPYC).", "PBEsol search for the perfect crystal's volume, in VASP (8 atoms): 41 s on 16 vCPUs (AMD EPYC).", "PBEsol single points on r²SCAN's structures, in VASP, 3 runs (288 atoms): 2,122 to 2,342 s each on 32 vCPUs (AMD EPYC, Intel Xeon)."]}